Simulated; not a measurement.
{"material": "Pmc2₁ InGaN₂(100) [wurtzite (11-20)] on P4₂/nmc ZrO₂(001)", "family": "junctions of semiconductors and insulators", "design": {"substrate": "ZrO2 P4_2/nmc", "film": "InGaN2", "fit": 1}, "method": "One abrupt interface between two stoichiometric slabs in vacuum, at 0 K, with the film strained to the substrate. Indices are on the axes of each space group's standard setting. Each crystal was relaxed beforehand in r²SCAN+rVV10 in VASP. The learned potential PET-MAD ranked its faces and endings, and with D3 chose the arrangement, and but for magnetic metals and some other magnets set the film's thinning and inner displacements and each slab's far face, which DFT holds as they are. r²SCAN+rVV10 in our DFT code (PAW, 480 eV, dipole correction) relaxed up to 6 Å on each side of the interface, and the same atoms of each slab alone, for up to three pairs of endings. The values are those of the pair with the highest work of separation less the cost of its two cuts, which is the potential's less what the bare slabs gain in DFT. Band edges are those of the unstrained bulk crystals in HSE06, plus any spin–orbit shift from r²SCAN in VASP, lined up by the atoms' potentials in each slab's middle, and followed to the interface along any field there.", "check_against_measurements": {"summary": "The valence offsets were compared with published measurements on 103 pairs, whatever face was measured, and the conduction offsets on 40, many of them derived from measured gaps. They were 0.91 and 0.93 eV off (root mean square). Half of the valence offsets were within 0.38 eV, but 19 missed by over 1 eV, and the worst by 3.9 eV. Sorted afterwards, those with a face that is said to be made neutral by a partly filled plane, or with a warning of a field, did no better than predicting no change, and those with a gap of over 6 eV were about 1.2 eV off. The work and the dipole are unchecked. About a fifth of the library was added after this comparison: most of its magnets, ordered alloys and semimetals, every crystal of over 24 atoms, and those with Pr, Nd or a noble gas.", "properties": {"valence offset": {"bar": "missed, with a mean error in a change of 0.92 eV, against a bar of 0.35 and 1.76 for predicting no change", "least_change_taken_as_resolved": "0.95 eV"}, "conduction offset": {"bar": "missed, with a mean error in a change of 0.70 eV, against a bar of 0.35 and 1.42 for predicting no change", "least_change_taken_as_resolved": "0.95 eV"}}}, "warnings": ["Under this face, InGaN₂'s ordered cell has planes with unlike shares of In and Ga, where a random alloy's are alike. So its bare levels and the values belong to this ordering and ending, and needn't be the alloy's.", "InGaN₂ is a small ordered cell, which stands for a crystal whose mixed atoms are usually disordered. Its gap and band edges may differ from a random one's by a few tenths of an eV.", "Nothing tests how far the two crystals would react in time, or whether this interface could be grown. Other faces, endings or oxygen contents can give very different values."], "caution": "Some of these results are doubtful; see the notes after them.", "substrate": {"formula": "ZrO2", "space_group": "P4_2/nmc", "lattice_lengths_A": [3.596, 3.596, 5.201], "face": "(001)", "cells_in_the_ending": 1, "outer_planes_before_relaxing": "O, Zr at 1.0 Å, O at 2.1 Å, O at 2.6 Å", "on_the_relaxed_bare_face": "each element's outermost atom lies at a depth of 0.0 Å for O and 0.9 Å for Zr", "hse06_gap_eV": 5.69, "r2scan_rvv10_gap_without_spin_orbit_coupling_eV": 4.58, "spin_orbit_coupling_included": true, "bare_ionisation_energy_eV": 8.9, "bare_electron_affinity_eV": 3.21}, "film": {"formula": "InGaN2", "space_group": "Pmc2_1", "lattice_lengths_A": [3.341, 5.848, 5.45], "face": "(100)", "cells_in_the_ending": 1, "outer_planes_before_relaxing": "Ga₂N₂, In₂N₂ at 1.7 Å", "on_the_relaxed_bare_face": "each element's outermost atom lies at a depth of 0.0 Å for N, 0.3 Å for Ga and 1.6 Å for In", "note": "The lattice lengths are the unstrained crystal's, and the bare levels the strained film's.", "hse06_gap_eV": 1.59, "r2scan_rvv10_gap_without_spin_orbit_coupling_eV": 0.82, "spin_orbit_coupling_included": true, "bare_ionisation_energy_eV": 6.68, "bare_electron_affinity_eV": 5.09}, "fit": "2 cells of InGaN₂(100) on 5 of ZrO₂(001), with [011] along [120], in 64.7 Å² and 217 atoms; the film is strained by +4.3% and −2.8% in the plane and +0.0% along its normal", "values": {"valence_offset_eV": 1.99, "conduction_offset_eV": -2.11, "work_of_separation_J_per_m2": 1.61, "shortest_distance_across_A": 1.88, "interface_dipole_eV": -0.23, "alignment": "straddling (type I), with the lower conduction edge in InGaN₂ and the higher valence edge in InGaN₂"}, "standard_errors": {}, "definitions": {"valence_offset_eV": "The film's valence edge less the substrate's.", "conduction_offset_eV": "The film's conduction edge less the substrate's.", "work_of_separation_J_per_m2": "The energy to part the interface into two relaxed slabs, with the film still strained.", "shortest_distance_across_A": "The shortest distance between an atom of the substrate and one of the film.", "interface_dipole_eV": "How far joining raises the film's levels against the substrate's, from where a common vacuum level puts them."}, "search": ["the learned potential PET-MAD, with D3's dispersion, relaxed 32 placings of 2 pairs of endings, and has a work of separation of 1.50 J/m² for this one", "ZrO₂ ends, before relaxing and in one cell of its face, in O, Zr at 1.0 Å, O at 2.1 Å, O at 2.6 Å", "InGaN₂ ends, before relaxing and in one cell of its face, in Ga₂N₂, In₂N₂ at 1.7 Å", "InGaN₂'s indices are on its ordered cell's axes, and its (100) is the (11-20) face of its parent wurtzite"], "other_endings": ["in the same DFT with InGaN₂ ending in In₂N₂, Ga₂N₂ at 1.7 Å, which ranks 0.67 J/m² behind: valence offset +2.78 eV, conduction offset −1.32 eV, dipole −0.51 eV and work of separation 0.94 J/m², with a bare ionisation energy of 5.61 eV for InGaN₂ and In–O nearest across (its joined cell's furthest atom, of O, moved 1.04 Å)"], "bonding": "shortest distance across 1.88 Å (Ga–O, the film's atom first); contacts within 1.17 times their covalent radii and 0.7 Å of both atoms' shortest: Ga–O 6.2 per nm² at 1.88–2.07 Å, N–Zr 7.7 per nm² at 2.18–2.62 Å, In–O 1.5 per nm² at 2.28 Å", "structure": {"cell_A": [[3.596, 7.192, 0.0], [-7.192, 3.596, 0.0], [0.0, 0.0, 53.76]], "symbols": "O Zr O O Zr O O Zr O O Zr O O Zr O O Zr O O Zr O O Zr O O Zr O O Zr O O Zr O O Zr O O Zr O O Zr O O Zr O O Zr O O Zr O O Zr O O Zr O O Zr O O Zr O O Zr O O Zr O O Zr O O Zr O O Zr O O Zr O O Zr O O Zr O O Zr O O Zr O O Zr O O Zr O O Zr O O Zr O In In N N Ga Ga N N In In N N Ga Ga N N In In N N Ga Ga N N In In N N Ga Ga N N In In N N Ga Ga N N In In N N Ga Ga N N In In N N Ga Ga N N In In N N Ga Ga N N In In N N Ga Ga N N In In N N Ga Ga N N In In N N Ga Ga N N In In N N Ga Ga N N In In N N Ga Ga N N In In N N Ga Ga N N", "substrate_atoms": 105, "positions_from_the_learned_potential_A": [[-1.82, 3.6, 6.73], [-1.81, 5.4, 7.68], [-3.61, 5.4, 8.61], [-1.81, 3.6, 9.35], [-3.61, 3.6, 10.32], [-3.6, 5.4, 11.32], [-1.8, 3.6, 11.93], [-1.8, 5.39, 12.94], [-3.6, 5.39, 13.98], [-1.8, 3.6, 14.5], [-3.6, 3.6, 15.54], [-3.6, 5.39, 16.58], [-1.8, 3.6, 17.1], [-1.8, 5.39, 18.14], [-3.59, 5.37, 19.22], [-1.82, 3.64, 19.75], [-3.59, 3.63, 20.76], [-3.93, 5.42, 21.88], [-2.04, 3.7, 22.41], [-2.56, 5.44, 23.58], [-4.39, 5.2, 24.63], [-1.82, 7.2, 6.73], [-1.81, 9.0, 7.68], [-3.61, 9.0, 8.61], [-1.81, 7.2, 9.35], [-3.61, 7.19, 10.32], [-3.6, 8.99, 11.32], [-1.8, 7.19, 11.93], [-1.8, 8.99, 12.94], [-3.6, 8.99, 13.98], [-1.8, 7.19, 14.5], [-3.6, 7.19, 15.54], [-3.6, 8.99, 16.58], [-1.8, 7.19, 17.1], [-1.8, 8.99, 18.14], [-3.59, 9.03, 19.23], [-1.81, 7.21, 19.61], [-3.53, 7.17, 20.76], [-3.61, 8.85, 21.9], [-1.82, 7.0, 22.13], [-1.73, 8.73, 23.34], [-3.07, 7.38, 24.32], [-5.41, 3.6, 6.73], [-5.41, 5.4, 7.68], [-0.02, 1.81, 8.61], [-5.41, 3.6, 9.35], [3.58, 7.19, 10.32], [-0.01, 1.8, 11.32], [-5.4, 3.6, 11.93], [-5.39, 5.39, 12.94], [0.0, 1.8, 13.98], [-5.39, 3.6, 14.5], [0.0, 0.0, 15.54], [0.0, 1.8, 16.58], [-5.39, 3.6, 17.1], [-5.39, 5.39, 18.14], [0.01, 1.94, 19.11], [-5.44, 3.65, 19.83], [-3.63, 10.61, 20.85], [-0.14, 1.79, 21.69], [-5.64, 3.48, 22.64], [-5.81, 5.47, 23.35], [-0.26, 1.26, 24.41], [1.78, 3.6, 6.73], [1.78, 5.4, 7.68], [-0.02, 5.4, 8.61], [1.78, 3.6, 9.35], [-0.02, 3.6, 10.32], [-0.01, 5.4, 11.32], [1.8, 3.6, 11.93], [1.8, 5.39, 12.94], [0.0, 5.39, 13.98], [-5.39, 7.19, 14.5], [0.0, 3.6, 15.54], [0.0, 5.39, 16.58], [-5.39, 7.19, 17.1], [1.8, 5.39, 18.14], [0.0, 5.4, 19.13], [-5.35, 7.23, 19.7], [0.06, 3.61, 20.65], [0.07, 5.4, 21.6], [1.52, 3.65, 22.38], [1.26, 5.42, 23.38], [-0.57, 5.84, 24.13], [1.78, 7.2, 6.73], [-1.81, 1.8, 7.68], [-3.61, 1.81, 8.61], [1.78, 7.2, 9.35], [-0.02, 7.19, 10.32], [-0.01, 8.99, 11.32], [1.8, 7.19, 11.93], [-1.8, 1.8, 12.94], [-3.6, 1.8, 13.98], [1.8, 7.19, 14.5], [0.0, 7.19, 15.54], [-3.6, 1.8, 16.58], [1.8, 7.19, 17.1], [-1.8, 1.8, 18.14], [-3.61, 1.87, 19.18], [1.81, 7.24, 19.7], [-0.04, 7.17, 20.69], [-0.09, 8.97, 21.76], [1.77, 7.12, 22.29], [-1.81, 1.79, 23.1], [0.31, 8.4, 24.24], [1.27, 6.88, 46.92], [-0.17, 2.21, 46.92], [-0.6, 6.03, 47.03], [-2.18, 1.76, 47.03], [-0.93, 5.01, 45.42], [-4.85, 7.77, 45.42], [-2.79, 4.3, 45.43], [0.43, 3.63, 45.44], [1.44, 6.79, 43.72], [-0.08, 2.38, 43.72], [-0.63, 6.02, 43.72], [-2.2, 1.75, 43.72], [-0.94, 5.01, 42.06], [-4.85, 7.77, 42.06], [-2.8, 4.3, 42.06], [0.43, 3.63, 42.06], [1.44, 6.79, 40.39], [-0.07, 2.38, 40.39], [-0.63, 6.03, 40.39], [-2.19, 1.74, 40.39], [-0.94, 5.01, 38.72], [-4.85, 7.77, 38.72], [-2.8, 4.3, 38.72], [0.43, 3.63, 38.72], [1.44, 6.79, 37.05], [-0.07, 2.38, 37.05], [-0.63, 6.03, 37.05], [-2.19, 1.74, 37.05], [-0.94, 5.01, 35.38], [-4.85, 7.77, 35.38], [-2.8, 4.3, 35.38], [0.43, 3.63, 35.38], [1.44, 6.79, 33.71], [-0.07, 2.38, 33.71], [-0.63, 6.03, 33.71], [-2.19, 1.74, 33.71], [-0.94, 5.01, 32.04], [-4.85, 7.77, 32.04], [-2.8, 4.3, 32.04], [0.43, 3.63, 32.04], [1.44, 6.79, 30.37], [-0.07, 2.38, 30.37], [-0.63, 6.03, 30.37], [-2.19, 1.74, 30.37], [-0.96, 5.0, 28.74], [-4.85, 7.75, 28.73], [-2.83, 4.31, 28.67], [0.41, 3.62, 28.66], [1.45, 6.78, 26.99], [-0.09, 2.42, 26.9], [-0.57, 6.05, 27.14], [-2.21, 1.71, 27.13], [-0.59, 4.8, 25.7], [-4.52, 7.71, 25.58], [-2.31, 4.07, 25.37], [0.87, 3.64, 25.13], [-4.12, 5.08, 46.92], [-1.96, 7.6, 46.92], [-6.0, 4.23, 47.03], [-3.98, 7.15, 47.03], [-6.33, 3.22, 45.42], [-3.05, 2.38, 45.42], [2.6, 6.1, 45.43], [-1.37, 9.02, 45.44], [-3.95, 4.99, 43.72], [-1.88, 7.78, 43.72], [-6.02, 4.22, 43.72], [-4.0, 7.15, 43.72], [-6.34, 3.21, 42.06], [-3.05, 2.37, 42.06], [2.6, 6.1, 42.06], [-1.37, 9.02, 42.06], [-3.95, 4.99, 40.39], [-1.87, 7.78, 40.39], [-6.02, 4.23, 40.39], [-3.99, 7.14, 40.39], [-6.34, 3.21, 38.72], [-3.05, 2.37, 38.72], [2.6, 6.1, 38.72], [-1.37, 9.02, 38.72], [-3.95, 4.99, 37.05], [-1.87, 7.78, 37.05], [-6.02, 4.23, 37.05], [-3.99, 7.14, 37.05], [-6.34, 3.21, 35.38], [-3.05, 2.37, 35.38], [2.6, 6.1, 35.38], [-1.37, 9.02, 35.38], [-3.95, 4.99, 33.71], [-1.87, 7.78, 33.71], [-6.02, 4.23, 33.71], [-3.99, 7.14, 33.71], [-6.34, 3.21, 32.04], [-3.05, 2.37, 32.04], [2.6, 6.1, 32.04], [-1.37, 9.02, 32.04], [-3.95, 4.99, 30.37], [-1.87, 7.78, 30.37], [-6.02, 4.23, 30.37], [-3.99, 7.14, 30.37], [-6.34, 3.22, 28.73], [-3.06, 2.38, 28.75], [2.6, 6.09, 28.69], [-1.37, 9.02, 28.7], [-3.92, 4.95, 26.87], [-1.82, 7.8, 26.96], [-6.08, 4.31, 27.14], [-3.84, 7.07, 27.21], [-6.67, 3.35, 25.58], [-3.25, 2.44, 25.69], [2.48, 6.01, 25.24], [-1.58, 9.38, 25.45]], "relaxed_positions_A": [[-1.82, 3.6, 6.73], [-1.81, 5.4, 7.68], [-3.61, 5.4, 8.61], [-1.81, 3.6, 9.35], [-3.61, 3.6, 10.32], [-3.6, 5.4, 11.32], [-1.8, 3.6, 11.93], [-1.8, 5.39, 12.94], [-3.6, 5.39, 13.98], [-1.8, 3.6, 14.5], [-3.6, 3.6, 15.54], [-3.6, 5.39, 16.58], [-1.8, 3.6, 17.1], [-1.8, 5.39, 18.14], [-3.59, 5.37, 19.22], [-1.82, 3.62, 19.72], [-3.59, 3.64, 20.75], [-3.93, 5.42, 21.88], [-1.99, 3.72, 22.35], [-2.54, 5.43, 23.57], [-4.36, 5.16, 24.63], [-1.82, 7.2, 6.73], [-1.81, 9.0, 7.68], [-3.61, 9.0, 8.61], [-1.81, 7.2, 9.35], [-3.61, 7.19, 10.32], [-3.6, 8.99, 11.32], [-1.8, 7.19, 11.93], [-1.8, 8.99, 12.94], [-3.6, 8.99, 13.98], [-1.8, 7.19, 14.5], [-3.6, 7.19, 15.54], [-3.6, 8.99, 16.58], [-1.8, 7.19, 17.1], [-1.8, 8.99, 18.14], [-3.59, 9.01, 19.23], [-1.82, 7.21, 19.6], [-3.53, 7.17, 20.76], [-3.63, 8.86, 21.9], [-1.81, 7.01, 22.12], [-1.72, 8.73, 23.33], [-3.07, 7.36, 24.3], [-5.41, 3.6, 6.73], [-5.41, 5.4, 7.68], [-0.02, 1.81, 8.61], [-5.41, 3.6, 9.35], [3.58, 7.19, 10.32], [-0.01, 1.8, 11.32], [-5.4, 3.6, 11.93], [-5.39, 5.39, 12.94], [0.0, 1.8, 13.98], [-5.39, 3.6, 14.5], [0.0, 0.0, 15.54], [0.0, 1.8, 16.58], [-5.39, 3.6, 17.1], [-5.39, 5.39, 18.14], [0.01, 1.92, 19.11], [-5.44, 3.63, 19.82], [-3.63, 10.62, 20.85], [-0.13, 1.8, 21.7], [-5.63, 3.47, 22.62], [-5.79, 5.48, 23.37], [-0.25, 1.23, 24.4], [1.78, 3.6, 6.73], [1.78, 5.4, 7.68], [-0.02, 5.4, 8.61], [1.78, 3.6, 9.35], [-0.02, 3.6, 10.32], [-0.01, 5.4, 11.32], [1.8, 3.6, 11.93], [1.8, 5.39, 12.94], [0.0, 5.39, 13.98], [-5.39, 7.19, 14.5], [0.0, 3.6, 15.54], [0.0, 5.39, 16.58], [-5.39, 7.19, 17.1], [1.8, 5.39, 18.14], [-0.0, 5.39, 19.12], [-5.36, 7.22, 19.71], [0.04, 3.62, 20.66], [0.1, 5.41, 21.59], [1.53, 3.66, 22.4], [1.3, 5.44, 23.35], [-0.54, 5.81, 24.11], [1.78, 7.2, 6.73], [-1.81, 1.8, 7.68], [-3.61, 1.81, 8.61], [1.78, 7.2, 9.35], [-0.02, 7.19, 10.32], [-0.01, 8.99, 11.32], [1.8, 7.19, 11.93], [-1.8, 1.8, 12.94], [-3.6, 1.8, 13.98], [1.8, 7.19, 14.5], [0.0, 7.19, 15.54], [-3.6, 1.8, 16.58], [1.8, 7.19, 17.1], [-1.8, 1.8, 18.14], [-3.61, 1.85, 19.17], [1.81, 7.22, 19.69], [-0.04, 7.18, 20.68], [-0.08, 8.99, 21.76], [1.78, 7.14, 22.28], [-1.79, 1.82, 23.12], [0.32, 8.38, 24.22], [1.3, 6.84, 46.9], [-0.14, 2.17, 46.9], [-0.58, 5.99, 47.01], [-2.15, 1.72, 47.01], [-0.91, 4.98, 45.4], [-4.82, 7.73, 45.4], [-2.77, 4.27, 45.42], [0.45, 3.59, 45.42], [1.47, 6.75, 43.7], [-0.06, 2.35, 43.7], [-0.6, 5.98, 43.71], [-2.17, 1.72, 43.71], [-0.92, 4.97, 42.05], [-4.82, 7.73, 42.05], [-2.77, 4.27, 42.05], [0.45, 3.59, 42.05], [1.47, 6.75, 40.38], [-0.05, 2.35, 40.38], [-0.6, 5.99, 40.38], [-2.17, 1.71, 40.37], [-0.92, 4.97, 38.71], [-4.82, 7.73, 38.71], [-2.77, 4.27, 38.7], [0.45, 3.59, 38.71], [1.47, 6.75, 37.03], [-0.05, 2.35, 37.04], [-0.6, 5.99, 37.03], [-2.17, 1.71, 37.03], [-0.92, 4.97, 35.36], [-4.82, 7.73, 35.36], [-2.77, 4.27, 35.36], [0.45, 3.59, 35.37], [1.47, 6.75, 33.69], [-0.05, 2.35, 33.7], [-0.6, 5.99, 33.69], [-2.17, 1.71, 33.69], [-0.92, 4.97, 32.02], [-4.82, 7.73, 32.02], [-2.77, 4.27, 32.02], [0.45, 3.59, 32.02], [1.47, 6.75, 30.35], [-0.05, 2.35, 30.35], [-0.6, 5.99, 30.35], [-2.17, 1.71, 30.35], [-0.94, 4.97, 28.72], [-4.83, 7.71, 28.72], [-2.81, 4.27, 28.63], [0.43, 3.58, 28.64], [1.46, 6.74, 26.98], [-0.07, 2.38, 26.89], [-0.56, 6.01, 27.11], [-2.18, 1.67, 27.11], [-0.56, 4.76, 25.66], [-4.51, 7.68, 25.56], [-2.26, 4.0, 25.29], [0.88, 3.57, 25.14], [-4.1, 5.04, 46.9], [-1.94, 7.56, 46.9], [-5.97, 4.19, 47.01], [-3.95, 7.12, 47.01], [-6.3, 3.18, 45.4], [-3.03, 2.34, 45.4], [2.62, 6.06, 45.42], [-1.34, 8.98, 45.42], [-3.93, 4.95, 43.7], [-1.86, 7.74, 43.7], [-6.0, 4.19, 43.71], [-3.97, 7.11, 43.71], [-6.31, 3.18, 42.05], [-3.03, 2.34, 42.05], [2.62, 6.06, 42.05], [-1.35, 8.98, 42.05], [-3.93, 4.95, 40.38], [-1.85, 7.74, 40.38], [-6.0, 4.19, 40.38], [-3.97, 7.1, 40.37], [-6.31, 3.18, 38.71], [-3.03, 2.34, 38.71], [2.62, 6.06, 38.7], [-1.35, 8.98, 38.71], [-3.93, 4.95, 37.03], [-1.85, 7.74, 37.04], [-6.0, 4.19, 37.03], [-3.97, 7.1, 37.03], [-6.31, 3.18, 35.36], [-3.03, 2.34, 35.36], [2.62, 6.06, 35.36], [-1.35, 8.98, 35.37], [-3.93, 4.95, 33.69], [-1.85, 7.74, 33.7], [-6.0, 4.19, 33.69], [-3.97, 7.1, 33.69], [-6.31, 3.18, 32.02], [-3.03, 2.34, 32.02], [2.62, 6.06, 32.02], [-1.35, 8.98, 32.02], [-3.93, 4.95, 30.35], [-1.85, 7.74, 30.35], [-6.0, 4.19, 30.35], [-3.97, 7.1, 30.35], [-6.32, 3.17, 28.72], [-3.04, 2.34, 28.74], [2.62, 6.05, 28.66], [-1.35, 8.98, 28.67], [-3.91, 4.91, 26.85], [-1.81, 7.77, 26.94], [-6.06, 4.27, 27.13], [-3.83, 7.03, 27.19], [-6.67, 3.31, 25.57], [-3.24, 2.4, 25.68], [2.49, 5.97, 25.22], [-1.58, 9.34, 25.42]], "largest_force_eV_per_A": 0.07}, "notes_on_the_results": {"warnings": ["The joined cell has rearranged, moving an atom of O in ZrO₂ by 1.7 Å, and another search could end elsewhere."]}, "run_times": ["structure search with the learned potential PET-MAD and D3 (217 atoms): 694 s on 16 vCPUs (AMD EPYC).", "r²SCAN+rVV10 potentials and edges of a bulk crystal in our DFT code, 2 runs (6 to 8 atoms): 4 s each on 16 vCPUs (AMD EPYC).", "HSE06 band edges of a bulk crystal in our DFT code, 2 runs (6 to 8 atoms): 6 to 22 s each on 16 vCPUs (AMD EPYC).", "r²SCAN+rVV10 relaxation of a slab in our DFT code, 5 runs (105 to 217 atoms): 73 to 487 s each on 16 vCPUs (AMD EPYC, Intel Xeon).", "r²SCAN+rVV10 single point of a slab in our DFT code, 2 runs (217 atoms): 274 to 326 s each on 60 vCPUs (Intel Xeon).", "r²SCAN+rVV10 single point of a slab in our DFT code, 3 runs (105 to 112 atoms): 96 to 214 s each on 16 vCPUs (AMD EPYC, Intel Xeon)."]}